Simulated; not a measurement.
{"reaction": "SiH(CH3)3 + AlCl3 → SiHCl(CH3)2 + Al(CH3)Cl2", "what": "Exchange of ligands in the gas: CH3 on Si changes places with Cl on the Al of AlCl3.", "about": "One reaction of two uncharged molecules in the gas. The first is a precursor for atomic layer or chemical vapour deposition, a fragment of one or the product of its earlier exchanges, and the other a co-reactant, etchant, by-product or radical that it may meet. Such reactions run where doses overlap, and are only analogues of those on a surface. The reaction was listed by rule, so the same pair may react faster in another way, and its molecules may never have been made. Each is taken as a monomer, though some, such as BH3 and many of Al's, dimerise. Formulas show which atoms are joined, and no multiple bonds.", "method": {"program": "PySCF 2.15.1, in Gaussian basis sets with density fitting. Elements beyond Kr have scalar-relativistic core potentials, and lighter ones no relativity.", "search": "The learned potential OrbMol-v2 searched each molecule's shapes, conformers and spins. It sought the path from random guesses with the bonds half made, and by drawing the free molecules together, and followed each saddle down on both sides. Isomers of one complex are taken to interconvert freely.", "structures": "The lowest few forms of each molecule and the lowest path's saddles were relaxed in ωB97X-D3(BJ), in def2-TZVP with def2-SVP on C and H. So were that path's intermediates, and the reactants' complex and the deepest one where the potential binds them by over 34 kJ/mol, in one whole spin. That functional also gave the harmonic vibrations (by finite differences), the dipoles, the Mayer bond orders and the Hirshfeld charges, whose free atoms are spherical, spin-restricted Hartree–Fock ones.", "energies": "Single points on those structures in def2-TZVPD, with no counterpoise correction. ωB97M-V is the main method, and each molecule has the spin that is lowest in it. Open shells are unrestricted, and so is a singlet saddle, pair's complex or molecule with a partly filled d shell, where ωB97X-D3(BJ) finds that lower. Those states were tested for stability only in that functional, from which the others start. The d⁰ molecules of Cr, Ru and Os were tested too, unless a doubt says otherwise, but are taken as open shells only where all four functionals prefer that by 8 kJ/mol or more, since exact exchange favours it. Other singlet molecules are restricted and untested. r²SCAN has no exact exchange, and usually puts barriers too low. Spin–orbit coupling is left out, but for the levels of free O, OH and halogen atoms, which are from separate first-order PBE0 runs in our DFT code.", "CCSD(T)": "On restricted Hartree–Fock orbitals with a frozen core, in def2-TZVPP, plus MP2's change on going to def2-QZVPP. It isn't extrapolated to a complete basis. Transition metals' outer s and p shells, and the d shells of Ga to Br and In to I, are correlated in these valence bases with no counterpoise correction, which overbinds their saddles and complexes (by up to 26 kJ/mol, or 39%, in a few tests in MP2).", "thermal_terms": "Ideal gases at 1 bar, of rigid rotors with unscaled harmonic vibrations, each in one conformer. The entropy of modes under about 100 cm⁻¹ is damped by Grimme's formula. All the methods share these terms.", "rates": "Transition-state theory from the free reactants over each saddle, with Eckart's tunnelling. That is in series with their meeting, as hard spheres 5 Å across, and with the products' parting, by detailed balance with such a meeting (or for a single product, with its falling apart at kT/h). They're forward rates, in the limit of high pressure, with any complex in a steady state. An error of 10 kJ/mol changes one eightfold at 300 °C. The shared entropies' error can be tenfold too, and isn't in the spread."}, "known_errors": ["Against measurements on small molecules, ωB97M-V missed three of our five marks. Its reaction enthalpies are off by 7 kJ/mol on average (8%) in 27 cases with no transition metal, which passed, and by 20 (24%) in 14 with one, which missed. Its 16 rates of abstraction are off threefold on average, which passed. Its 12 other rates are off twentyfold, and their changes between like cases by 106%, which missed. The worst are its only two of transition metals: Ti(NMe2)4 with NH3 is ten million times too slow, for no known reason, and Fe(CO)4 with H2, which changes spin, 20,000 times too fast. Its 20 activation energies are off by 7 kJ/mol (42%), which missed. In that order CCSD(T), which lacks that Ti case, is off by 6%, 16%, elevenfold, eightfold and 21%. Four more cases have no calculated rate. Nearly all the rates are of silanes and germanes, and none is of Mo, W, Ru, Rh or Ir, nor of an exchange between centres, a silylation, an addition to an oxo or a transfer of O.", "In 47 random cases with a rate, most of them small, a separate search from other random starts gave one over ten times higher in 1 (2%), by 300,000 times, and over ten times lower in 2.", "DFT refines only the potential's lowest saddle for a stage, unless that fails. "], "molecules": {"SiH(CH3)3": {"spin": "singlet", "reacting_bonds": ["Si–C 1.87 Å, order 1.11"], "charges_e": ["Si +0.36"], "dipole_D": 0.64, "symmetry_number": 3}, "AlCl3": {"spin": "singlet", "reacting_bonds": ["Al–Cl 2.07 Å, order 1.27"], "charges_e": ["Al +0.54"], "dipole_D": 0.0, "symmetry_number": 6}, "SiHCl(CH3)2": {"spin": "singlet", "reacting_bonds": ["Si–Cl 2.07 Å, order 1.10"], "charges_e": ["Si +0.37"], "dipole_D": 2.2, "symmetry_number": 1}, "Al(CH3)Cl2": {"spin": "singlet", "reacting_bonds": ["Al–C 1.93 Å, order 1.13"], "charges_e": ["Al +0.56"], "dipole_D": 2.13, "symmetry_number": 2}}, "reaction_enthalpy_at_298_K_kJ_mol": {"ωB97M-V": 29.4, "PW6B95-D3(BJ)": 29.6, "PBE0-D3(BJ)": 29.4, "r²SCAN-D4": 32.0, "CCSD(T)": 34.8, "range": "5.4 kJ/mol, 17% of their mean size", "signs": "agree"}, "of_which_zero_point_kJ_mol": -2.1, "reaction_entropy_at_298_K_J_mol_K": 27.7, "ωB97M-V_reaction_free_energy_at_1_bar_kJ_mol": {"100 °C": 19.4, "200 °C": 17.0, "300 °C": 14.6, "400 °C": 12.3}, "paths": [{"whole_spin": "singlet", "tries": 128, "path": "The lowest found. A lower one may exist.", "stages": [{"saddle_between": "the reactants' complex and the products' complex, by descents on the potential, whose saddle is like this one", "imaginary_mode_cm-1": "293i", "enthalpy_over_the_free_reactants_at_298_K_kJ_mol": {"ωB97M-V": 102.5, "PW6B95-D3(BJ)": 96.5, "PBE0-D3(BJ)": 96.3, "r²SCAN-D4": 101.4, "CCSD(T)": 118.7, "range": "22.4 kJ/mol, 22% of their mean size", "signs": "agree"}, "of_which_zero_point_kJ_mol": 3.6, "entropy_at_298_K_J_mol_K": -166.1, "parting": ["Si–C 2.48 Å, order 0.40", "Al–Cl 2.20 Å, order 0.78"], "forming": ["Si–Cl 2.50 Å, order 0.46", "Al–C 2.01 Å, order 0.79"], "charge_on_the_first_reactants_atoms_e": 0.17, "structure_Å": "C 0.00 0.00 0.00; H 0.44 -0.19 0.99; H 0.72 0.58 -0.59; H -0.15 -0.96 -0.51; Si -1.64 0.85 0.22; H -1.66 1.72 1.42; C -1.07 3.14 -0.51; H -1.38 3.79 0.31; H -0.17 2.59 -0.20; H -0.66 3.78 -1.33; C -3.06 -0.32 0.50; H -3.00 -0.65 1.55; H -4.02 0.19 0.36; H -3.02 -1.19 -0.17; Al -2.63 2.78 -1.72; Cl -2.59 3.99 -3.44; Cl -2.15 0.69 -2.22; Cl -4.45 2.83 -0.63"}], "lowest_complexes_found": [{"what": "the reactants' complex", "enthalpy_over_the_free_reactants_at_298_K_kJ_mol": {"ωB97M-V": -58.1, "PW6B95-D3(BJ)": -62.9, "PBE0-D3(BJ)": -65.0, "r²SCAN-D4": -61.6, "range": "6.9 kJ/mol, 11% of their mean size", "signs": "agree"}, "entropy_at_298_K_J_mol_K": -140.8, "parting": ["Si–C 1.85 Å, order 1.17", "Al–Cl 2.10 Å, order 1.14"], "forming": ["Si–Cl 3.64 Å, order 0.03", "Al–C 3.56 Å, order 0.00"], "other_bonds_between_the_two": ["Si–Al 3.08 Å, order 0.16", "H–Al 1.77 Å, order 0.31"], "charge_on_the_first_reactants_atoms_e": 0.23}]}], "rates": {"°C": [100, 200, 300, 400], "log10_rate_constant_cm3_per_molecule_and_s": {"ωB97M-V": [-29.5, -26.4, -24.3, -22.9], "PW6B95-D3(BJ)": [-28.7, -25.7, -23.8, -22.4], "PBE0-D3(BJ)": [-28.7, -25.7, -23.8, -22.4], "r²SCAN-D4": [-29.4, -26.3, -24.2, -22.8], "CCSD(T)": [-31.8, -28.2, -25.8, -24.1], "range": [3.1, 2.5, 2.0, 1.7]}, "ωB97M-V_log10_chance_per_collision": [-20.0, -16.9, -14.9, -13.5], "ωB97M-V_limited_at_300_°C_by": "a saddle", "ωB97M-V_tunnelling_factor_at_the_highest_saddle": [1.1, 1.0, 1.0, 1.0]}, "run_times": ["search over shapes, conformers and spins, with the learned potential OrbMol-v2, 4 runs (4 to 14 atoms): 13 to 21 s each on 4 vCPUs (AMD EPYC, Intel Xeon).", "ωB97X-D3(BJ) relaxations and vibrations, and single points in four functionals, in PySCF, 4 runs (4 to 14 atoms): 68 to 248 s each on 4 vCPUs (AMD EPYC).", "search for a reaction's path, with the learned potential OrbMol-v2, 2 runs (18 atoms): 583 to 611 s each on 16 vCPUs (AMD EPYC).", "ωB97X-D3(BJ) saddle search and vibrations, and single points in four functionals, in PySCF (18 atoms): 1,070 s on 8 vCPUs (AMD EPYC).", "ωB97X-D3(BJ) relaxation of a complex, its vibrations, and single points in four functionals, in PySCF (18 atoms): 1,130 s on 8 vCPUs (Intel Xeon).", "CCSD(T) in a triple-zeta basis, and MP2 in that and a quadruple-zeta one, in PySCF (18 atoms): 3,032 s on 32 vCPUs (Intel Xeon).", "CCSD(T) in a triple-zeta basis, and MP2 in that and a quadruple-zeta one, in PySCF, 3 runs (7 to 14 atoms): 114 to 525 s each on 8 vCPUs (AMD EPYC, Intel Xeon).", "CCSD(T) in a triple-zeta basis, and MP2 in that and a quadruple-zeta one, in PySCF (4 atoms): 81 s on 4 vCPUs (AMD EPYC)."]}